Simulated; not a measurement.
{"material": "P-3m1 Sb₂Te(0001) on Pca2₁ ZrO₂(100)", "family": "metals on semiconductors and insulators", "design": {"substrate": "ZrO2 Pca2_1", "film": "Sb2Te", "fit": 1}, "method": "One abrupt interface between two stoichiometric slabs in vacuum, at 0 K, with the film strained to the substrate. Indices are on the axes of each space group's standard setting. Each crystal was relaxed beforehand in r²SCAN+rVV10 in VASP. The learned potential PET-MAD ranked its faces and endings, and with D3 chose the arrangement, and but for magnetic metals and some other magnets set the film's thinning and inner displacements and each slab's far face, which DFT holds as they are. r²SCAN+rVV10 in our DFT code (PAW, 480 eV, dipole correction) relaxed up to 6 Å on each side of the interface, and the same atoms of each slab alone, for up to three pairs of endings. The values are those of the pair with the highest work of separation less the cost of its two cuts, which is the potential's less what the bare slabs gain in DFT. Band edges are those of the unstrained bulk crystals in HSE06, plus any spin–orbit shift from r²SCAN in VASP, lined up by the atoms' potentials in each slab's middle, and followed to the interface along any field there.", "check_against_measurements": {"summary": "The barriers were compared with published measurements on 249 pairs, whatever face was measured and with a pair's two barriers related by its measured gap, and were 0.45 eV off for electrons and 0.53 for holes (root mean square), with the largest misses on wide gaps. Their differences between two substrates under one metal beat predicting none, though for electrons only narrowly without the gaps of over 5 eV, but those between two metals on one substrate didn't: they were 0.44 eV off against 0.38, though 70% of those measured at 0.2 eV or more had the right sign. The works were compared with those of 62 pairs, mostly from liquid drops on ceramics or glass and then raised by 28% (the median by which the solid metals' calculated surface energies exceed their liquids' measured surface tensions), and were 0.76 J/m² too high on average, most of all on nitrides, SiC and diamond, and their differences were worse than predicting none (1.04 against 0.54 J/m²). The dipole is unchecked. Where two metals' barriers were calculated to differ by 0.65 eV or more, the measured difference was typically a third of that, so a ranking of metals is the calculation's, and may not hold in real contacts. The 25 electron barriers that were calculated at 0.6 eV or less, with 1.5 eV or more for holes, were 0.5 eV too low on average. About a fifth of the library was added after this comparison: most of its magnets, ordered alloys and semimetals, every crystal of over 24 atoms, and those with Pr, Nd or a noble gas. Eleven electron barriers with those metals, seven of them Cr's, were then 0.77 eV off, or 0.43 without Cr on BN, which was 2.2 eV too low. Three more were stopped unfinished.", "properties": {"electron barrier": {"bar": "missed, with an error in a change of substrate of 0.63 eV, against a bar of 0.40 and 1.31 for predicting no change", "least_change_taken_as_resolved": "0.65 eV"}, "hole barrier": {"bar": "missed, with an error in a change of substrate of 0.80 eV, against a bar of 0.40 and 1.71 for predicting no change", "least_change_taken_as_resolved": "0.8 eV"}}, "failed": {"a barrier's change between two metals on one substrate": "an error of 0.44 eV, against a bar of 0.40 and 0.38 for predicting no change", "work of separation": "an error in a change of 1.04 J/m², against a bar of 0.45 and 0.54 for predicting no change"}}, "known_limit": "Against measurements of liquid metals on crystals with a gap, this method's works of separation did worse than predicting no change. They are those of ideal, clean faces, and can be many times the measured ones, above all on diamond, SiC and nitrides.", "warnings": ["Nothing tests how far the two crystals would react in time, or whether this interface could be grown. Other faces, endings or oxygen contents can give very different values."], "caution": "Some of these results are doubtful; see the notes after them.", "substrate": {"formula": "ZrO2", "space_group": "Pca2_1", "lattice_lengths_A": [5.272, 5.064, 5.085], "face": "(100)", "cells_in_the_ending": 1, "outer_planes_before_relaxing": "O, O at 0.5 Å, Zr at 1.1 Å, Zr at 1.4 Å (the cut goes through a plane of O₂, and leaves it partly filled, with O)", "on_the_relaxed_bare_face": "each element's outermost atom lies at a depth of 0.0 Å for O and 0.9 Å for Zr", "hse06_gap_eV": 5.5, "r2scan_rvv10_gap_without_spin_orbit_coupling_eV": 4.39, "spin_orbit_coupling_included": true, "bare_ionisation_energy_eV": 8.54, "bare_electron_affinity_eV": 3.04}, "film": {"formula": "Sb2Te", "space_group": "P-3m1", "lattice_lengths_A": [4.316, 4.316, 17.768], "face": "(0001)", "cells_in_the_ending": 1, "outer_planes_before_relaxing": "Sb, Sb at 1.5 Å", "on_the_relaxed_bare_face": "each element's outermost atom lies at a depth of 0.0 Å for Sb and 8.2 Å for Te", "note": "The lattice lengths are the unstrained crystal's, and the bare levels the strained film's.", "bare_work_function_eV": 4.19}, "fit": "5 cells of Sb₂Te(0001) on 3 of ZrO₂(100), with [1-100] along [011], in 77.3 Å² and 171 atoms; the film is strained by −0.2% and −4.0% in the plane and +3.5% along its normal", "values": {"electron_barrier_eV": 1.67, "hole_barrier_eV": 3.83, "work_of_separation_J_per_m2": 0.4, "shortest_distance_across_A": 3.05, "interface_dipole_eV": -0.52}, "standard_errors": {}, "definitions": {"electron_barrier_eV": "The substrate's conduction edge less the Fermi level.", "hole_barrier_eV": "The Fermi level less the substrate's valence edge.", "work_of_separation_J_per_m2": "The energy to part the interface into two relaxed slabs, with the film still strained.", "shortest_distance_across_A": "The shortest distance between an atom of the substrate and one of the film.", "interface_dipole_eV": "How far joining raises the film's levels against the substrate's, from where a common vacuum level puts them."}, "search": ["the learned potential PET-MAD, with D3's dispersion, relaxed 32 placings of 2 pairs of endings, and has a work of separation of 0.51 J/m² for this one", "ZrO₂ ends, before relaxing and in one cell of its face, in O, O at 0.5 Å, Zr at 1.1 Å, Zr at 1.4 Å (the cut goes through a plane of O₂, and leaves it partly filled, with O)", "Sb₂Te ends, before relaxing and in one cell of its face, in Sb, Sb at 1.5 Å"], "other_endings": ["in the same DFT with Sb₂Te ending in Te, Sb at 1.7 Å, which ranks 0.05 J/m² behind: electron barrier 1.61 eV, hole barrier 3.89 eV, dipole −0.44 eV and work of separation 0.34 J/m², with a bare work function of 4.21 eV for Sb₂Te and Te–O nearest across (its joined cell's furthest atom, of O, moved 0.56 Å)"], "bonding": "shortest distance across 3.05 Å (Sb–O, the film's atom first); contacts within 1.17 times their covalent radii and 0.7 Å of both atoms' shortest: Sb–Zr 6.5 per nm² at 3.28–3.61 Å", "structure": {"cell_A": [[5.064, 5.085, 0.0], [-10.128, 5.085, 0.0], [0.0, 0.0, 50.4]], "symbols": "O O Zr Zr O O O O Zr Zr O O O O Zr Zr O O O O Zr Zr O O O O Zr Zr O O O O Zr Zr O O O O Zr Zr O O O O Zr Zr O O O O Zr Zr O O O O Zr Zr O O O O Zr Zr O O O O Zr Zr O O O O Zr Zr O O O O Zr Zr O O O O Zr Zr O O O O Zr Zr O O O O Zr Zr O O O O Zr Zr O O O O Zr Zr O O O O Zr Zr O O O O Zr Zr O O Te Sb Te Sb Te Sb Sb Sb Sb Te Sb Te Sb Te Sb Sb Sb Sb Te Sb Te Sb Te Sb Sb Sb Sb Te Sb Te Sb Te Sb Sb Sb Sb Te Sb Te Sb Te Sb Sb Sb Sb", "substrate_atoms": 126, "positions_from_the_learned_potential_A": [[-5.04, 3.84, 7.26], [-2.56, 6.23, 7.44], [-3.85, 7.64, 8.21], [-1.23, 5.04, 8.36], [-2.32, 8.57, 9.06], [-4.97, 6.35, 9.32], [-4.95, 8.89, 9.86], [-2.3, 5.95, 10.18], [-1.21, 7.63, 10.8], [-3.87, 5.06, 11.09], [-2.86, 8.4, 11.69], [-0.18, 6.35, 12.1], [-5.25, 3.8, 12.43], [-2.89, 5.79, 12.9], [-3.88, 7.64, 13.43], [-1.18, 5.09, 13.76], [-2.17, 8.34, 14.29], [-4.87, 6.36, 14.82], [-4.87, 8.9, 15.01], [-2.17, 5.79, 15.53], [-1.18, 7.64, 16.07], [-3.88, 5.09, 16.39], [-2.89, 8.34, 16.93], [-0.19, 6.36, 17.46], [-5.26, 3.81, 17.64], [-2.89, 5.79, 18.17], [-3.88, 7.64, 18.71], [-1.18, 5.09, 19.03], [-2.17, 8.34, 19.57], [-4.88, 6.35, 20.06], [-4.89, 8.89, 20.37], [-2.21, 5.85, 20.8], [-1.2, 7.61, 21.36], [-3.87, 5.1, 21.65], [-2.79, 8.48, 22.28], [-0.1, 6.38, 22.62], [-5.18, 3.84, 23.15], [-2.74, 6.02, 23.42], [-3.82, 7.6, 24.07], [-1.21, 5.09, 24.26], [-2.5, 8.79, 25.03], [-5.1, 6.44, 25.22], [-5.04, 8.92, 7.26], [-7.62, 6.23, 7.44], [1.22, 2.55, 8.21], [-6.3, 5.04, 8.36], [2.74, 3.48, 9.06], [0.1, 1.27, 9.32], [0.11, 3.8, 9.86], [-7.36, 5.95, 10.18], [-6.28, 7.63, 10.8], [-8.94, 5.06, 11.09], [2.21, 3.31, 11.69], [-5.24, 6.35, 12.1], [-5.25, 8.89, 12.43], [-7.95, 5.79, 12.9], [1.18, 2.55, 13.43], [-6.24, 5.09, 13.76], [2.89, 3.25, 14.29], [0.19, 1.27, 14.82], [0.19, 3.81, 15.01], [-7.24, 5.79, 15.53], [-6.24, 7.64, 16.07], [-8.95, 5.09, 16.39], [2.17, 3.25, 16.93], [-5.26, 6.36, 17.46], [-5.26, 8.9, 17.64], [-7.95, 5.79, 18.17], [1.18, 2.55, 18.71], [-6.24, 5.09, 19.03], [2.89, 3.25, 19.57], [0.18, 1.26, 20.06], [0.18, 3.81, 20.36], [-7.27, 5.85, 20.79], [-6.27, 7.61, 21.36], [-8.94, 5.1, 21.66], [2.28, 3.41, 22.26], [-5.16, 6.38, 22.63], [-5.17, 8.94, 23.19], [-7.8, 6.03, 23.39], [1.25, 2.53, 24.05], [-6.29, 5.14, 24.27], [2.56, 3.68, 25.01], [0.02, 1.4, 25.23], [0.03, 3.84, 7.26], [2.51, 6.23, 7.44], [-3.85, 2.55, 8.21], [3.83, 5.04, 8.36], [-2.32, 3.48, 9.06], [0.1, 6.35, 9.32], [-4.95, 3.8, 9.86], [2.77, 5.95, 10.18], [-1.21, 2.54, 10.8], [1.19, 5.06, 11.09], [-2.86, 3.31, 11.69], [-0.18, 1.26, 12.1], [-0.18, 3.8, 12.43], [2.17, 5.79, 12.9], [-3.88, 2.55, 13.43], [3.88, 5.09, 13.76], [-2.17, 3.25, 14.29], [0.19, 6.36, 14.82], [-4.87, 3.81, 15.01], [2.89, 5.79, 15.53], [-1.18, 2.55, 16.07], [1.18, 5.09, 16.39], [-2.89, 3.25, 16.93], [-0.19, 1.27, 17.46], [-0.19, 3.81, 17.64], [2.17, 5.79, 18.17], [-3.88, 2.55, 18.71], [3.88, 5.09, 19.03], [-2.17, 3.25, 19.57], [0.18, 6.35, 20.06], [-4.89, 3.81, 20.37], [2.86, 5.86, 20.79], [-1.2, 2.53, 21.36], [1.2, 5.1, 21.65], [-2.79, 3.4, 22.29], [-0.12, 1.28, 22.64], [-0.11, 3.83, 23.12], [2.33, 6.02, 23.44], [-3.85, 2.51, 24.07], [3.87, 5.15, 24.31], [-2.52, 3.68, 25.03], [-0.04, 6.39, 25.21], [-5.82, 7.61, 43.14], [1.97, 3.22, 41.43], [-7.47, 5.97, 39.42], [-5.75, 7.7, 37.45], [2.03, 3.31, 35.72], [-7.45, 5.98, 33.03], [-5.75, 7.7, 31.47], [2.05, 3.33, 29.03], [-7.35, 6.05, 27.51], [1.27, 5.57, 43.14], [-1.07, 6.28, 41.43], [-0.38, 3.93, 39.42], [1.34, 5.66, 37.45], [-1.01, 6.36, 35.72], [-0.36, 3.94, 33.03], [1.34, 5.66, 31.47], [-0.94, 6.39, 29.1], [-0.29, 4.07, 27.49], [0.26, 1.51, 43.14], [-2.08, 2.21, 41.43], [3.68, 4.95, 39.42], [0.33, 1.6, 37.45], [-2.02, 2.29, 35.72], [3.69, 4.96, 33.03], [0.32, 1.59, 31.47], [-1.98, 2.36, 29.03], [3.77, 5.05, 27.56], [-6.83, 3.54, 43.14], [-4.11, 9.33, 41.43], [-3.41, 6.99, 39.42], [-6.76, 3.63, 37.45], [-4.05, 9.41, 35.72], [-3.4, 6.99, 33.03], [-6.76, 3.63, 31.47], [-3.98, 9.44, 29.06], [-3.28, 7.05, 27.56], [-2.78, 4.56, 43.14], [-5.12, 5.26, 41.43], [-4.43, 2.92, 39.42], [-2.71, 4.65, 37.45], [-5.06, 5.34, 35.72], [-4.41, 2.93, 33.03], [-2.71, 4.64, 31.47], [-5.03, 5.41, 29.12], [-4.38, 3.07, 27.55]], "relaxed_positions_A": [[-5.04, 3.84, 7.26], [-2.56, 6.23, 7.44], [-3.85, 7.64, 8.21], [-1.23, 5.04, 8.36], [-2.32, 8.57, 9.06], [-4.97, 6.35, 9.32], [-4.95, 8.89, 9.86], [-2.3, 5.95, 10.18], [-1.21, 7.63, 10.8], [-3.87, 5.06, 11.09], [-2.86, 8.4, 11.69], [-0.18, 6.35, 12.1], [-5.25, 3.8, 12.43], [-2.89, 5.79, 12.9], [-3.88, 7.64, 13.43], [-1.18, 5.09, 13.76], [-2.17, 8.34, 14.29], [-4.87, 6.36, 14.82], [-4.87, 8.9, 15.01], [-2.17, 5.79, 15.53], [-1.18, 7.64, 16.07], [-3.88, 5.09, 16.39], [-2.89, 8.34, 16.93], [-0.19, 6.36, 17.46], [-5.26, 3.81, 17.64], [-2.89, 5.79, 18.17], [-3.88, 7.64, 18.71], [-1.18, 5.09, 19.03], [-2.17, 8.34, 19.57], [-4.87, 6.35, 20.04], [-4.9, 8.9, 20.37], [-2.2, 5.85, 20.79], [-1.19, 7.61, 21.37], [-3.85, 5.09, 21.67], [-2.79, 8.46, 22.26], [-0.1, 6.37, 22.61], [-5.17, 3.84, 23.15], [-2.73, 6.01, 23.42], [-3.81, 7.59, 24.08], [-1.21, 5.08, 24.28], [-2.48, 8.78, 25.0], [-5.09, 6.45, 25.2], [-5.04, 8.92, 7.26], [-7.62, 6.23, 7.44], [1.22, 2.55, 8.21], [-6.3, 5.04, 8.36], [2.74, 3.48, 9.06], [0.1, 1.27, 9.32], [0.11, 3.8, 9.86], [-7.36, 5.95, 10.18], [-6.28, 7.63, 10.8], [-8.94, 5.06, 11.09], [2.21, 3.31, 11.69], [-5.24, 6.35, 12.1], [-5.25, 8.89, 12.43], [-7.95, 5.79, 12.9], [1.18, 2.55, 13.43], [-6.24, 5.09, 13.76], [2.89, 3.25, 14.29], [0.19, 1.27, 14.82], [0.19, 3.81, 15.01], [-7.24, 5.79, 15.53], [-6.24, 7.64, 16.07], [-8.95, 5.09, 16.39], [2.17, 3.25, 16.93], [-5.26, 6.36, 17.46], [-5.26, 8.9, 17.64], [-7.95, 5.79, 18.17], [1.18, 2.55, 18.71], [-6.24, 5.09, 19.03], [2.89, 3.25, 19.57], [0.19, 1.26, 20.05], [0.18, 3.82, 20.35], [-7.27, 5.84, 20.78], [-6.26, 7.6, 21.37], [-8.93, 5.09, 21.67], [2.28, 3.39, 22.24], [-5.16, 6.37, 22.62], [-5.16, 8.94, 23.19], [-7.79, 6.02, 23.38], [1.24, 2.51, 24.06], [-6.28, 5.14, 24.28], [2.58, 3.65, 24.98], [0.03, 1.37, 25.22], [0.03, 3.84, 7.26], [2.51, 6.23, 7.44], [-3.85, 2.55, 8.21], [3.83, 5.04, 8.36], [-2.32, 3.48, 9.06], [0.1, 6.35, 9.32], [-4.95, 3.8, 9.86], [2.77, 5.95, 10.18], [-1.21, 2.54, 10.8], [1.19, 5.06, 11.09], [-2.86, 3.31, 11.69], [-0.18, 1.26, 12.1], [-0.18, 3.8, 12.43], [2.17, 5.79, 12.9], [-3.88, 2.55, 13.43], [3.88, 5.09, 13.76], [-2.17, 3.25, 14.29], [0.19, 6.36, 14.82], [-4.87, 3.81, 15.01], [2.89, 5.79, 15.53], [-1.18, 2.55, 16.07], [1.18, 5.09, 16.39], [-2.89, 3.25, 16.93], [-0.19, 1.27, 17.46], [-0.19, 3.81, 17.64], [2.17, 5.79, 18.17], [-3.88, 2.55, 18.71], [3.88, 5.09, 19.03], [-2.17, 3.25, 19.57], [0.19, 6.35, 20.04], [-4.89, 3.81, 20.36], [2.86, 5.86, 20.78], [-1.19, 2.53, 21.37], [1.21, 5.1, 21.66], [-2.79, 3.38, 22.27], [-0.11, 1.27, 22.62], [-0.11, 3.83, 23.12], [2.33, 6.01, 23.43], [-3.85, 2.5, 24.08], [3.86, 5.13, 24.32], [-2.5, 3.65, 25.0], [-0.02, 6.38, 25.2], [-5.83, 7.58, 43.2], [1.96, 3.2, 41.48], [-7.48, 5.94, 39.47], [-5.76, 7.67, 37.51], [2.02, 3.28, 35.77], [-7.47, 5.95, 33.08], [-5.76, 7.67, 31.53], [2.03, 3.31, 29.08], [-7.37, 6.06, 27.53], [1.26, 5.54, 43.2], [-1.08, 6.25, 41.48], [-0.39, 3.91, 39.47], [1.33, 5.64, 37.51], [-1.02, 6.33, 35.77], [-0.38, 3.91, 33.08], [1.33, 5.63, 31.53], [-0.94, 6.37, 29.14], [-0.27, 4.04, 27.5], [0.25, 1.48, 43.2], [-2.09, 2.18, 41.48], [3.66, 4.92, 39.47], [0.32, 1.57, 37.51], [-2.03, 2.26, 35.77], [3.68, 4.93, 33.08], [0.31, 1.56, 31.52], [-2.01, 2.37, 29.03], [3.74, 5.03, 27.59], [-6.84, 3.51, 43.2], [-4.12, 9.3, 41.48], [-3.43, 6.96, 39.47], [-6.77, 3.6, 37.51], [-4.06, 9.38, 35.77], [-3.41, 6.97, 33.08], [-6.77, 3.6, 31.53], [-3.99, 9.43, 29.08], [-3.29, 7.02, 27.61], [-2.79, 4.53, 43.2], [-5.13, 5.23, 41.48], [-4.44, 2.89, 39.47], [-2.72, 4.62, 37.51], [-5.07, 5.31, 35.77], [-4.43, 2.9, 33.08], [-2.72, 4.62, 31.53], [-5.06, 5.4, 29.17], [-4.42, 3.09, 27.58]], "largest_force_eV_per_A": 0.034}, "notes_on_the_results": {"warnings": ["ZrO₂'s bare levels, and so the dipole, are those of its partly filled plane, and may be far from a real surface's. So may the line-up, where the crystals hardly bond.", "Sb₂Te has few states at its Fermi level, which its faces, strain or doping can therefore move, and it's calculated without spin–orbit coupling."]}, "run_times": ["structure search with the learned potential PET-MAD and D3 (171 atoms): 246 s on 16 vCPUs (Intel Xeon).", "r²SCAN+rVV10 potentials and edges of a bulk crystal in our DFT code (12 atoms): 8 s on 16 vCPUs (Intel Xeon).", "HSE06 band edges of a bulk crystal in our DFT code (12 atoms): 8 s on 16 vCPUs (AMD EPYC).", "r²SCAN+rVV10 relaxation of a slab in our DFT code, 5 runs (45 to 171 atoms): 49 to 2,227 s each on 16 vCPUs (AMD EPYC).", "r²SCAN+rVV10 single point of a slab in our DFT code, 2 runs (171 atoms): 417 to 580 s each on 60 vCPUs (AMD EPYC, Intel Xeon).", "r²SCAN+rVV10 single point of a slab in our DFT code, 3 runs (45 to 126 atoms): 124 to 264 s each on 16 vCPUs (AMD EPYC)."]}